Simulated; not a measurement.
{"property": "nucleation of a metal on a surface: a small cluster, flat against heaped", "metal": "Re", "atoms": 3, "substrate": "bare GaAs(110)", "series": ["Re clusters on bare GaAs(110), by the number of atoms", "Clusters of 3 atoms on bare GaAs(110), by the metal", "Clusters of 3 Re atoms, by the substrate"], "slab": "The slab was cut from the bulk crystal, with 5 atomic layers and a bare, relaxed back. The lowest 2 are held. Its cell has 60 atoms.", "method": "Plane-wave PAW DFT, with a dipole correction, a 2×2 k-mesh shifted off Γ and 0.03 eV of Gaussian smearing, from which the energies are extrapolated to none. r²SCAN+rVV10 (cutoff 450 eV) chose the structures. PBEsol (420 eV) and rev-vdW-DF2 (420 eV) relaxed those again wherever they give a value, with no wider search. All are on r²SCAN+rVV10's lattice. In the DFT code each final energy had a search for lower electronic states with collinear spins, which doesn't try every magnetic order. There is no spin–orbit, zero-point or thermal term, and no vibrations were calculated. The free atom is in each method's lowest state, which needn't be the real atom's.", "search": "The learned potentials PET-MAD-S v1.6.0 and PET-OMat-S v1.0.0 (with D3) and a third one relaxed 390 random, grown and altered starts, and any that split or came within 4.3 Å of its periodic image was dropped. r²SCAN+rVV10 at 450 eV on a 1×1 k-mesh shifted off Γ began to relax 23 of their low structures, and went on with 5, of which 3 had the full settings. A potential also chose some of the relaxations' steps, but every structure here ends on DFT's own forces (at most 0.06 eV/Å, or 0.08 in the other relaxed methods).", "definitions": "A cluster is heaped if an atom sits on top of others, or stands over 1.2 Å above one and clearly further from the slab, so an upright one counts. Any other is called flat, and can be tilted, puckered or even three-dimensional. Either may be a saddle. One under which a bond of the slab has parted counts apart, as reacted. Reactions, alloying and defects weren't searched for. But for their difference, the energies are of the lower of flat and heaped, and a positive binding is a gain.", "known_errors": "This method missed our own marks against measurements. In r²SCAN+rVV10, dimers' binding on metals had a median error of 47% (0.09 eV; always guessing the measured median gives 34%), too strong in 6 of 14, with the right sign in 10 of 11 changes over 0.1 eV. Lone atoms' binding, nearly all on metals, had a median error of 26% (0.53 eV; always guessing the measured median gives 15%), too strong in 21 of 26, with the right sign in 48 of 62 changes over 0.1 eV. Whether the flat cluster of six is the lower gave the observed wetting in 50 of 59 pairs, and wrongly said 'wets' in 9 and 'does not wet' in 0, while guessing that metals alone are wetted gets 50. No nitride, silica or passivated face was among these. A search of twice the effort from another seed, on 25 random pairs of this sort, ended over 0.1 eV lower for 8 of 129 structures and as much higher for 1 (by at most 1.2 eV, or 11% of that one's binding against free atoms). It found 6 forms that the first hadn't, and missed 3. With a denser mesh (and a metal one layer thicker) or a wider sheet, the binding per atom of 12 clusters of four against free atoms moved by at most 0.09 eV (2%). Heaped less flat moved by at most 0.11 eV (10% of its mean size), but for one case whose new search missed the lowest heap, by 2.0 eV.", "doubts": ["Some of these results are doubtful; see the notes after them."], "note": "Its flat form's atoms differ in height by 1.2 Å, so that form isn't a level layer.", "energies_eV": {"binding per atom, against lone adatoms": {"r²SCAN+rVV10": 1.25}, "binding of the last atom, against a lone adatom": {"r²SCAN+rVV10": 2.4}, "energy per atom over the bulk metal": {"r²SCAN+rVV10": 2.89}, "binding per atom, against free atoms": {"r²SCAN+rVV10": 5.07}}, "changes_of_form": ["In PBEsol the heaped cluster reacted with the surface.", "In rev-vdW-DF2 the heaped cluster reacted with the surface."], "reacted_over_the_lowest_intact_in_r²SCAN+rVV10_eV": -0.93, "structures_in_r²SCAN+rVV10": {"surface_cell_ang": [[11.98, 0.0], [0.0, 11.3]], "flat": {"shape": "planar", "raised_atoms": 0, "distances_between_neighbours_ang": [2.33, 2.33, 3.24], "each_atom's_nearest_in_the_slab_ang": ["Ga 2.57, As 2.60, As 2.64, As 2.69, Ga 2.82, Ga 2.88", "Ga 2.57, As 2.60, As 2.65, As 2.70, Ga 2.81, Ga 2.84", "Ga 2.60, As 2.62, As 2.63"], "heights_over_the_clean_slab's_highest_atom_but_H_ang": [-0.38, -0.39, 0.84], "largest_move_of_a_slab_atom_but_H_ang": 1.07, "bader_charge_e": 0.46, "atoms'_Hirshfeld_moments_muB": [0.1, 0.1, 0.7], "moment_of_the_cell_muB": 1.0, "highest_filled_and_lowest_empty_level_on_the_mesh_from_the_vacuum_eV": [-4.72, -4.17], "binding_within_the_cluster_lifted_off_and_frozen_eV": 6.1, "binding_of_that_frozen_cluster_to_the_slab_eV": 7.74, "distance_to_its_periodic_image_ang": 8.7, "atoms_from_its_middle_ang": ["Re 1.62 -0.39 -0.41", "Re -1.62 -0.37 -0.41", "Re 0.00 0.76 0.82"], "nearest_slab_atoms_ang": ["Ga 4.02 0.41 0.03", "Ga -4.03 0.41 0.02", "Ga -0.03 1.64 -1.63", "As -2.14 2.12 0.11", "As 2.11 2.12 0.08", "As 0.01 -0.85 -2.45", "As 2.01 -3.03 -0.04", "As -2.01 -3.02 -0.05", "Ga -2.09 -2.26 -2.45", "Ga 2.09 -2.27 -2.44", "As 3.92 -0.64 -2.32", "As -3.93 -0.64 -2.32"]}, "heaped": {"shape": "planar", "raised_atoms": 1, "distances_between_neighbours_ang": [2.24, 2.38, 3.01], "each_atom's_nearest_in_the_slab_ang": ["As 2.43, Ga 2.44, Ga 2.54, Ga 2.55, As 2.63, As 2.74", "Ga 2.47, As 2.51, As 2.58, As 2.63, Ga 2.71", "As 2.61, Ga 2.63"], "heights_over_the_clean_slab's_highest_atom_but_H_ang": [-0.83, -0.77, 0.94], "largest_move_of_a_slab_atom_but_H_ang": 1.14, "bader_charge_e": 0.25, "atoms'_Hirshfeld_moments_muB": [0.1, -0.1, 0.6], "moment_of_the_cell_muB": 1.0, "highest_filled_and_lowest_empty_level_on_the_mesh_from_the_vacuum_eV": [-4.53, -3.91], "binding_within_the_cluster_lifted_off_and_frozen_eV": 6.24, "binding_of_that_frozen_cluster_to_the_slab_eV": 8.98, "distance_to_its_periodic_image_ang": 9.3, "atoms_from_its_middle_ang": ["Re -1.10 -1.07 -0.61", "Re 0.96 1.13 -0.55", "Re 0.14 -0.06 1.16"], "nearest_slab_atoms_ang": ["As -1.31 1.07 -1.75", "Ga 0.71 -1.38 -2.21", "Ga 3.00 2.36 0.10", "As 2.65 0.09 -2.08", "Ga -3.27 -1.12 -1.93", "Ga -1.22 -3.61 -0.42", "As 0.69 -2.59 0.80", "Ga -1.24 2.12 0.68", "As 0.85 3.63 0.24", "As -3.14 -2.34 0.45"]}, "reacted": {"shape": "planar", "distances_between_neighbours_ang": [2.72, 2.73], "each_atom's_nearest_in_the_slab_ang": ["As 2.35, Ga 2.46, As 2.48, As 2.60, As 2.64, Ga 2.66", "Ga 2.40, As 2.44, As 2.46, As 2.46, Ga 2.68, Ga 2.68", "As 2.35, Ga 2.46, As 2.48, As 2.61, As 2.64, Ga 2.67"], "heights_over_the_clean_slab's_highest_atom_but_H_ang": [-0.58, -0.51, -0.58], "slab_bonds_parted": {"As–Ga": 6}, "largest_move_of_a_slab_atom_but_H_ang": 1.75, "bader_charge_e": 0.25, "atoms'_Hirshfeld_moments_muB": [0.2, 0.1, 0.2], "moment_of_the_cell_muB": 1.0, "highest_filled_and_lowest_empty_level_on_the_mesh_from_the_vacuum_eV": [-4.66, -4.47], "distance_to_its_periodic_image_ang": 7.9, "atoms_from_its_middle_ang": ["Re -2.07 0.59 -0.02", "Re 0.00 -1.18 0.05", "Re 2.07 0.59 -0.02"], "nearest_slab_atoms_ang": ["As -1.92 -1.12 1.58", "As 1.93 -1.14 1.57", "Ga -0.01 -3.57 -0.23", "As 0.00 0.61 -1.61", "Ga -4.23 1.45 0.77", "Ga 4.23 1.46 0.76", "As -3.78 0.03 -1.72", "As 3.78 0.03 -1.72", "As 2.17 3.17 0.57", "As -2.17 3.17 0.56", "Ga 0.00 2.25 0.27", "Ga 2.18 -1.98 -1.29", "Ga -2.18 -1.98 -1.29"]}}, "lone_adatom": {"binding_against_the_free_atom_eV": {"r²SCAN+rVV10": 3.83, "PBEsol": 4.65, "rev-vdW-DF2": 4.0}, "in_r²SCAN+rVV10": {"each_atom's_nearest_in_the_slab_ang": ["Ga 2.46, Ga 2.46, As 2.53, As 2.75, Ga 2.75, As 2.75"], "heights_over_the_clean_slab's_highest_atom_but_H_ang": [-0.39], "largest_move_of_a_slab_atom_but_H_ang": 0.78, "bader_charge_e": 0.23, "atoms'_Hirshfeld_moments_muB": [2.1], "moment_of_the_cell_muB": 3.0, "highest_filled_and_lowest_empty_level_on_the_mesh_from_the_vacuum_eV": [-5.05, -4.17]}}, "free_atom's_unpaired_electrons": {"r²SCAN+rVV10": 5.0, "PBEsol": 5.0, "rev-vdW-DF2": 5.0, "HSE06+D3(BJ)": 5.0}, "bulk_metal_cohesive_energy_eV": {"r²SCAN+rVV10": 7.96, "PBEsol": 8.79, "rev-vdW-DF2": 8.08}, "clean_slab_in_r²SCAN+rVV10": {"band_edges_from_the_vacuum_on_a_2x2_mesh_through_Gamma_eV": [-5.17, -4.16]}, "other_runs": "Those of the lone adatom, the clean slab and the other references are in this pair's record of two atoms, and each smaller cluster's in its own.", "notes_on_the_results": {"doubts": ["Under the flat cluster of 2, a slab atom over 4.5 Å away moved by 0.5 Å, so its energy may include a change of the surface itself.", "An atom of the flat cluster of 2 lies 0.7 Å below the slab's highest atom but H, and so in the surface or a hollow of it.", "Under the flat cluster, a slab atom over 4.5 Å away moved by 0.5 Å, so its energy may include a change of the surface itself.", "An atom of the heaped cluster lies 0.8 Å below the slab's highest atom but H, and so in the surface or a hollow of it.", "The lone adatom is only metastable. A separate search found one that stretches or opens a bond of the surface, and is more strongly bound by 0.63 eV in PBEsol (12% of its binding), 0.69 eV in rev-vdW-DF2 (15% of its binding) and 0.69 eV in r²SCAN+rVV10 (15% of its binding).", "With 3 Re, a flat structure that was about 1.3 eV lower on the rough settings didn't keep that form as it was relaxed further. So the flat one that is left lies high, and the energies that would rest on it are left out.", "With 2 and 3 Re a reacted structure lies lower in r²SCAN+rVV10, so the intact ones that the energies use are only metastable."]}, "run_times": ["relaxations with a learned potential, and not DFT, 4 runs (63 atoms): 1 to 20 s each on one shared H100.", "search for a cluster's structures on the learned potential PET-MAD-S v1.6.0 (63 atoms): 440 s on 8 vCPUs (AMD EPYC).", "search for a cluster's structures on the learned potential PET-OMat-S v1.0.0 (63 atoms): 459 s on 8 vCPUs (AMD EPYC).", "r²SCAN+rVV10 points of a first look at a cluster, in the DFT code, 10 runs (63 atoms): 16 to 29 s each on one H100.", "r²SCAN+rVV10 points of a first look at a cluster (first steps chosen on PET-MAD-S v1.6.0, corrected to them), in the DFT code, 7 runs (63 atoms): 24 to 35 s each on one H100.", "r²SCAN+rVV10 points of a first look at a cluster (first steps chosen on PET-OMat-S v1.0.0, corrected to them), in the DFT code, 6 runs (63 atoms): 23 to 35 s each on one H100.", "r²SCAN+rVV10 points that relax a cluster, in the DFT code, 3 runs (63 atoms): 10 to 22 s each on one H100.", "r²SCAN+rVV10 points that relax a cluster (first steps chosen on PET-MAD-S v1.6.0, corrected to them), in the DFT code (63 atoms): 31 s on one H100.", "r²SCAN+rVV10 points that relax a cluster (first steps chosen on PET-OMat-S v1.0.0, corrected to them), in the DFT code (63 atoms): 21 s on one H100.", "r²SCAN+rVV10 points that relax a cluster, with the search for lower states (first steps chosen on PET-OMat-S v1.0.0, corrected to them), in the DFT code (63 atoms): 37 s on one H100.", "r²SCAN+rVV10 points that relax a cluster, with the search for lower states, in the DFT code, 2 runs (63 atoms): 25 to 30 s each on one H100.", "PBEsol points that relax a cluster, with the search for lower states (first steps chosen on PET-OMat-S v1.0.0, corrected to them), in the DFT code (63 atoms): 27 s on one H100.", "rev-vdW-DF2 points that relax a cluster, with the search for lower states (first steps chosen on PET-OMat-S v1.0.0, corrected to them), in the DFT code (63 atoms): 32 s on one H100.", "r²SCAN+rVV10 single points of a cluster lifted off its slab, with the search for lower states, in the DFT code, 2 runs (3 atoms): 16 to 19 s each on one H100.", "PBEsol points that relax a cluster, with the search for lower states, in the DFT code (63 atoms): 29 s on one H100.", "rev-vdW-DF2 points that relax a cluster, with the search for lower states, in the DFT code (63 atoms): 43 s on one H100."]}